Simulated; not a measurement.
{"property": "binding of a point defect to a dislocation", "host": "Mo", "host_structure": "bcc", "dislocation": "1/2⟨111⟩ screw dislocation", "burgers_vector": "1/2⟨111⟩, 2.71 Å long", "line": "⟨111⟩", "defect": "Zn in place of Mo", "series": ["Substitutes for Mo, and its vacancy, at the 1/2⟨111⟩ screw dislocation in Mo, by defect", "Zn in place of Mo at the dislocations of Mo, by dislocation", "Substitutional Zn at the 1/2⟨111⟩ screw dislocation in bcc elements, by host"], "definition": "The defect's energy in the perfect crystal less that at its best place found at the core, each over the same cell without it, so that a positive value means attraction. The defect is defined by the atoms added and removed, and may take any shape.", "cell": "A periodic cell of 693 atoms, 8.1 Å long along the line, has two straight dislocations of opposite sign. Each lies 24 Å from the nearest other, and the cell was strained to cancel its mean normal stresses across the line, which leaves shear stresses of up to 0.2 GPa. One dislocation takes the defect.", "method": "Plane-wave PAW DFT in our DFT code, at 0 K, with no vibrations or spin–orbit coupling. Every run has a cutoff of 330 eV (the middle of its fade, and below the program's default for many elements) and Gaussian smearing of 0.25 eV. PBEsol relaxed the structures, at its own lattice. The values in r²SCAN and RPBE are single points on those, scaled to each one's own volume. Each supercell's energy follows our DFT code's search for lower electronic states, magnetic ones included. The reference is a perfect supercell of 216 atoms with the same length along the line. Forces are under 0.02 eV/Å, with the atoms over 11 Å across the line from the defect held, on a 1×1×2 k-mesh that is shifted by a quarter step. Half-shifted meshes of 2×2×6 and 3×3×8 in the two cells, run from the same moments with no new search, change PBEsol's binding by +0.11 eV, which is added to each method's value. They also decide between places within 0.08 eV.", "search": "At the core the learned potential PET-MAD made 23 relaxations, from unlike sites and from random leaps. DFT relaxed 4 structures: the lowest of those and some sites picked for their strain or bonding. The perfect crystal was searched likewise, with 1 in DFT.", "known_errors": "This kind of calculation narrowly missed its check against measurements. r²SCAN gave 9 of 13 bindings within a factor of 1.5 (median error 18%), while H in Al, N in Fe, O in Ta and Ag in Al were 36 to 70% too weak. Differences between like cases had 13 of 16 signs right, but a median error of 53%, where 50% was allowed. That covers only the hosts Al, Fe, Ni, Cu, Ag, Ta and W. In a test with embedded-atom potentials, this cell bound a vacancy 0% more strongly in W and 6% more strongly in Fe than a cell over twice as wide. In 5 DFT repeats, a line at least half as long again changed the binding by 0.015 eV (3%) on average. In 11 random cases, a search twice as wide and from another seed changed none by over 0.03 eV (3%). On nine bindings in Al, Cu, Mo and W, eight of them in smaller cells, r²SCAN in VASP differed by 0.012 eV (2%) on average, and by at most 0.035 eV (9%). On 27 in Al, Nb and Ta it differed by 0.029 eV (4%) on average, and most for Fe, whose moments differed too: by 0.12 eV (14%) in Ta, and by 0.23 eV in Nb, where our DFT code found no binding. In 58 tests of r²SCAN, PBEsol and RPBE on small cells, these settings gave forces within 0.5% of those at 600 eV with the default cores.", "binding_energy_eV": {"PBEsol": 0.57, "r²SCAN": 0.63, "RPBE": 0.58}, "agreement": "All find attraction. They span 0.06 eV, or 10% of their mean size.", "by_place": {"about": "PBEsol's binding at each unlike place that it relaxed, on the relaxations' mesh, plus the finer meshes' change of the best place's binding. So the other rows can be 0.1 eV off.", "columns": ["x from the core's middle (Å)", "y", "the clean site's volume (% over the crystal's)", "nearest atoms", "binding (eV)"], "rows": [[0.0, 1.6, 3.3, "12 Mo at 2.63–3.21 Å", 0.57], [0.0, -3.0, 1.6, "12 Mo at 2.63–3.10 Å", 0.37], [0.0, 10.4, -0.2, "14 Mo at 2.69–3.19 Å", 0.14], [-12.9, -11.8, 0.1, "14 Mo at 2.74–3.10 Å", 0.07, "between the dislocations"]]}, "structures_in_PBEsol": {"about": "Of the main states. Atoms are given in Å from the guest, with z along the line, and at the core y normal to {110}. The crystal's nearest neighbours are 2.71 Å apart. A Löwdin charge depends on its basis, and suits only a comparison of the two places.", "clean_core": {"atoms_unlike_the_crystal's_by_common_neighbour_analysis_in_2.71_ang_of_line": {"other": 3}}, "at_the_core": {"ang_from_the_core's_middle": 1.6, "clean_site's_Voronoi_volume_percent_over_the_crystal's": 3.3, "nearest_atoms": "12 Mo at 2.63–3.21 Å", "ang_off_its_site": 0.04, "host_atoms_that_moved_over_0.3_bonds": 0, "Lowdin_charge_e": 1.04, "moment_added_to_the_cell_muB": 0.0, "atoms": ["Zn 0.00 0.00 0.00", "Mo -2.60 -0.06 -0.40", "Mo 2.61 -0.06 0.39", "Mo -0.05 -0.04 2.75", "Mo 0.05 -0.04 -2.75", "Mo 1.30 -2.26 0.90", "Mo -1.30 -2.26 -0.91", "Mo -1.31 2.17 1.09", "Mo 1.32 2.17 -1.09", "Mo 1.25 2.14 1.61", "Mo -1.25 2.14 -1.61", "Mo -1.31 -2.30 1.80", "Mo 1.32 -2.30 -1.81", "Mo -2.63 -0.07 2.32", "Mo 2.63 -0.07 -2.32", "Mo 2.58 -0.07 3.11", "Mo -2.58 -0.07 -3.12"]}, "in_the_perfect_crystal": {"nearest_atoms": "14 Mo at 2.74–3.09 Å", "ang_off_its_site": 0.0, "host_atoms_that_moved_over_0.3_bonds": 0, "Lowdin_charge_e": 1.06, "moment_added_to_the_cell_muB": 0.0, "atoms": ["Zn 0.00 0.00 0.00", "Mo -2.58 0.00 -0.92", "Mo 2.58 0.00 0.92", "Mo -1.29 -2.23 0.92", "Mo 1.29 2.23 -0.92", "Mo 0.00 0.00 2.74", "Mo 0.00 0.00 -2.74", "Mo 1.29 -2.24 -0.92", "Mo -1.29 2.24 0.92", "Mo 1.26 -2.18 1.79", "Mo -1.26 2.18 -1.79", "Mo -1.26 -2.18 -1.79", "Mo 1.26 2.18 1.79", "Mo 2.52 0.00 -1.79", "Mo -2.52 0.00 1.79"]}}, "run_times": ["PBEsol relaxation of the host alone in the dipole's cell, with a search for lower electronic states, in our DFT code (693 atoms): 229 s on one H100.", "a search of a defect's sites and shapes, with the learned potential PET-MAD, 2 runs (216 to 693 atoms): 68 to 98 s each on 16 vCPUs (AMD EPYC).", "PBEsol relaxation of the defect in the dipole's cell, with a search for lower electronic states, in our DFT code (693 atoms): 211 s on one H100.", "PBEsol relaxation of the defect in the dipole's cell, with a search for lower electronic states, in our DFT code, 3 runs (693 atoms): 204 to 226 s each on one H200.", "PBEsol single point of the host alone in the dipole's cell, on a finer mesh, in our DFT code (693 atoms): 78 s on one H200.", "PBEsol single point of the defect in the dipole's cell, on a finer mesh, in our DFT code (693 atoms): 80 s on one H200.", "r²SCAN single point of the defect in the dipole's cell, with a search for lower electronic states, in our DFT code (693 atoms): 323 s on one H100.", "r²SCAN single point of the host alone in the dipole's cell, with a search for lower electronic states, in our DFT code (693 atoms): 332 s on one H200.", "RPBE single point of the defect in the dipole's cell, with a search for lower electronic states, in our DFT code (693 atoms): 181 s on one H200.", "RPBE single point of the host alone in the dipole's cell, with a search for lower electronic states, in our DFT code (693 atoms): 180 s on one H200.", "PBEsol relaxation of the host alone in the perfect supercell, with a search for lower electronic states, in our DFT code (216 atoms): 694 s on 16 vCPUs (AMD EPYC).", "PBEsol relaxation of the defect in the perfect supercell, with a search for lower electronic states, in our DFT code (216 atoms): 821 s on 16 vCPUs (AMD EPYC).", "PBEsol single point of the host alone in the perfect supercell, on a finer mesh, in our DFT code (216 atoms): 24 s on one H100.", "PBEsol single point of the defect in the perfect supercell, on a finer mesh, in our DFT code (216 atoms): 24 s on one H200.", "r²SCAN single point of the defect in the perfect supercell, with a search for lower electronic states, in our DFT code (216 atoms): 1,400 s on 16 vCPUs (AMD EPYC).", "r²SCAN single point of the host alone in the perfect supercell, with a search for lower electronic states, in our DFT code (216 atoms): 1,395 s on 16 vCPUs (AMD EPYC).", "RPBE single point of the defect in the perfect supercell, with a search for lower electronic states, in our DFT code (216 atoms): 708 s on 16 vCPUs (AMD EPYC).", "RPBE single point of the host alone in the perfect supercell, with a search for lower electronic states, in our DFT code (216 atoms): 748 s on 16 vCPUs (AMD EPYC)."]}